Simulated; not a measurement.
{"formula": "Eu2AlH7", "space_group": "C2/c", "property": "effective masses", "method": {"name": "r²SCAN without spin–orbit coupling or phonons, as the bare bands' conductivity masses, averaged over each edge's carriers at 300 K", "program": "The DFT code and BoltzTraP2 26.3.1", "known_error": "We have no test on magnets or on bands as narrow as its holes', whose masses depend strongly on the functional, and whose real carriers often hop as small polarons."}, "notes": ["A carrier's mass is the harmonic mean over directions.", "The distance to the next band is the least at one k-point, among the states within 0.1 eV of the edge.", "A density-of-states mass is that of one band with both spins which would hold as many carriers.", "Spin–orbit coupling on its heavy atoms can change the masses markedly.", "The moments are held in their order, which a real crystal may have lost at 300 K. Another order, even of nearly the same energy, can halve or double a heavy mass.", "r²SCAN puts europium's filled 4f states too high, so the holes here may be theirs where a real crystal's aren't.", "Coordinates of k are in the reciprocal axes of the conventional cell.", "The remaining notes are on the crystal's structure and ground state.", "r²SCAN can make the volume of a compound of divalent Eu 5% too small.", "r²SCAN puts europium's filled 4f states too high, so the real gap may be much wider than r²SCAN's.", "r²SCAN can choose the wrong magnetic order, or give one to a crystal that really has none."], "caution": "Some of these results are doubtful; see the notes after them.", "structure": {"cell": {"a": 13.266, "b": 9.534, "c": 7.785, "beta": 115.54}, "sites": [["Eu", "8f", 0.0937, 0.1733, 0.0193], ["Eu", "8f", 0.1366, 0.4292, 0.4779], ["Al", "8f", 0.1724, 0.1475, 0.6894], ["H", "8f", 0.0596, 0.4001, 0.1285], ["H", "8f", 0.072, 0.0395, 0.702], ["H", "8f", 0.0849, 0.1776, 0.4516], ["H", "8f", 0.0939, 0.2914, 0.7252], ["H", "8f", 0.2323, 0.2391, 0.3333], ["H", "8f", 0.2402, 0.0014, 0.6636], ["H", "8f", 0.2461, 0.3572, 0.0703]], "relaxed_in": "r²SCAN", "starting_structure": "a guess, made by putting other elements into another crystal's structure, and relaxing or resizing it with learned potentials"}, "values": {"electron_mass_mₑ": 1.2, "electron_masses_by_direction_mₑ": {"at 19° from [101]": 0.5, "at 13° from [10−1]": 2.7, "along b": 5.5}, "electron_density_of_states_mass_mₑ": 1.7, "effective_density_of_conduction_states_at_300_K_per_cm3": 5.5e+19, "conduction_bottom_at": "Γ", "distance_to_the_next_conduction_band_of_its_spin_eV": 0.18, "distance_to_the_conduction_bottom_of_the_other_spin_eV": 0.51, "hole_mass_mₑ": 15, "hole_masses_by_direction_mₑ": {"at 5° from a": 9.9, "along b": 14, "at 5° from the normal to the ab plane": 40}, "hole_density_of_states_mass_mₑ": 9.8, "effective_density_of_valence_states_at_300_K_per_cm3": 7.7e+20, "valence_top_at": "near k = (0.11, 0, −0.5)", "distance_to_the_next_valence_band_of_its_spin_eV": 0.0, "distance_to_the_valence_top_of_the_other_spin_eV": 2.72}, "ground_state": {"method": "r²SCAN", "program": "dft", "energy_above_hull_meV_per_atom": 0, "magnetic_order": "ferromagnetic"}, "notes_on_the_results": {"notes": ["HSE06 puts the conduction bottom near k = (0, 0.67, 0), so the electrons' masses may differ from these.", "The gap of these bands, 0.47 eV, is well under HSE06's, 2.01, so their edges may be other states than the real ones, or have other shapes."]}, "run_times": {"this_property": ["r²SCAN single point with band energies, 8 runs (40 atoms, 96 k-points, spin-polarised): from 29 s (bands at 44 k-points) to 3.6 min (bands at 160 k-points) on 16 vCPUs, summing to 16 min.", "BoltzTraP2, band interpolation and Boltzmann transport (40 atoms, 60 bands, 553 irreducible k-points): 19 s on 4 vCPUs (AMD EPYC).", "Together these used 4.3 vCPU-hours."]}}